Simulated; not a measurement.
{"subject": "Diffusion of W along the coincidence interface of Ir(111) with Ti-terminated TiN(111)", "series": ["Solutes and the host's own atoms diffusing along the coincidence interface of Ir(111) with Ti-terminated TiN(111), in which the moving element changes", "Diffusion of W along interfaces of Ir (fcc), in which the liner or cap changes"], "method": "Plane-wave PAW r²SCAN, at a cutoff of 570 eV, with no spin–orbit coupling, zero-point energy, tunnelling or entropy. The periodic cell has 187 sites and one defect, 10.9 Å from its images. Its size is fixed, as are the atoms at its second interface, 13.4 Å away through the Ir and 9.4 Å on the other side. The perfect crystal's cell has 108 sites, and meshes that are about as dense. A learned potential proposed the defect's forms and the hops between them, some of several atoms at once, from 4.5 Å into the Ir, where heights are negative, to 1.0 Å beyond the interface. The guest wasn't tried on the sites of the TiN or inside that, where it may lie lower. An optimiser of ours then relaxed on r²SCAN's forces the forms that might be lowest, and the forms and saddles of the lowest routes, aiming at 0.03 eV/Å, on 4 k-points and with a Gaussian smearing of 0.25 eV. Those runs had no spin. It passed by those of the host's hops that the potential, corrected by the case's DFT results, put about 0.3 eV or more under their route's top. Hops in which atoms pass from site to site in a ring round the cell were left out. Each relaxed hop was traced from end to end, in steps that move no atom by more than about 1 Å, so a short one may have no points but its ends and its top. No frequencies were calculated. Each energy is a single point on 25 k-points, with a search for lower electronic states, extrapolated from a smearing of 0.15 eV. There the program solves a few k-points and interpolates to the rest, and the search's trials take a coarser mesh. The other methods are such single points on r²SCAN's deciding structures, on 25 k-points, scaled to their own volume of Ir: PBEsol (480 eV, lengths × 0.9959) and RPBE (480 eV, lengths × 1.011). Lengths, charges and moments are r²SCAN's. A route is a chain of hops that carries W on without end, at least partly along the named direction, and its migration barrier is its highest point over that defect's lowest form. A guest and its vacancy or extra atom travel together, within about half the cell's width, so routes on which they part are left out. Each activation energy counts from the lowest state in its own cell, so where the interface binds the mover it can have a higher one than the crystal and still carry more. An activation energy adds the cost of forming that defect from the lowest state of W in the same cell, with the host's atoms taken from or given to the perfect crystal.", "known_errors": "In random cases without a gap, a second search, twice as hard and on another potential, changed the easiest direction's value by 0.03 eV on average (2% of the mean value), and by over 0.1 eV in 4 of 32, and the other direction's by 0.02 eV on average (1% of the mean value), and by over 0.1 eV in 3 of 32. In tests, mostly of metals' grain boundaries, a new search in a cell of about twice the area changed the easiest direction's value by 0.15 eV on average (8% of the mean value), and by over 0.1 eV in 7 of 12, and the other direction's by 0.13 eV on average (6% of the mean value), and by over 0.1 eV in 3 of 11. One ordered boundary or interface at 0 K isn't a real one, which is more disordered and has many routes.", "lab_check": "This sort missed its lab check, of activation energies along wires' interfaces. Differences between liners or caps were off by 0.39 eV, or 128% of their measured size. Real liners and caps are often amorphous, and ours are crystals.", "clean_interface": {"method": "r²SCAN", "surface_cells_of_wire_and_partner": [16, 13], "angle_between_their_shortest_lattice_vectors_deg": 13.9, "wire_strain_percent": 0, "partner_principal_strains_percent": [0.8, 0.8], "wire_thickness_A": 13.4, "partner_thickness_A": 9.4, "wire_atoms_in_a_full_layer": 16, "wire_atoms_added_at_the_interface": 0, "wires_outer_layers": [{"atoms": 16, "spacing_from_the_partners_first_layer_A": 2.2}], "pairs_across_the_interface": {"Ir-N": {"shortest_A": 3.36}, "Ir-Ti": {"shortest_A": 2.41, "within_3.61_A": {"pairs_per_nm2": 46.9, "mean_A": 2.88}}}, "work_of_separation_J_m2": 5.85, "work_of_parting_one_layer_within_the_wire_J_m2": 3.65, "found_by": "learned potentials' searches over translations and the number of the wire's atoms, with the lowest forms relaxed in r²SCAN. The orientation and termination were chosen, and the interface was kept sharp."}, "doubts": ["Some of these results are doubtful; see the notes after them."], "in_the_perfect_crystal": [{"defect": "W on a site", "searched": {"PET-MAD": {"starts": 5, "forms": 1}, "r²SCAN": {"forms": 1}}, "forms": [{"form": "A", "W": {"neighbours_A": {"Ir": [2.7, 2.7, 2.7, 2.7, 2.7, 2.7, 2.7, 2.7, 2.7, 2.7, 2.7, 2.7]}, "next_atom_beyond_those_A": 3.85, "Voronoi_volume_A3": 14.0, "from_the_nearest_Ir_site_A": 0.0, "Bader_charge_e": 1.37}, "over_the_lowest_form_eV": {"r²SCAN": 0.0}}], "lowest_form_over_the_lowest_state_of_W_here_eV": {"r²SCAN": 0.0, "PBEsol": 0.0, "RPBE": 0.0}}, {"defect": "W in place of Ir, with one Ir vacancy", "searched": {"PET-MAD": {"starts": 20, "forms": 6, "paths": 12}, "r²SCAN": {"forms": 3, "paths": 2}}, "forms": [{"form": "A", "W": {"neighbours_A": {"Ir": [2.68, 2.68, 2.68, 2.68, 2.71, 2.71, 2.71, 2.72, 2.72, 2.72, 2.72, 2.76]}, "next_atom_beyond_those_A": 3.82, "Voronoi_volume_A3": 14.0, "from_the_nearest_Ir_site_A": 0.04, "Bader_charge_e": 1.38}, "emptiest_Ir_site_before_it_was_emptied": {"neighbours_A": {"Ir": [2.72, 2.72, 2.72, 2.72, 2.72, 2.72, 2.72, 2.72, 2.72, 2.72, 2.72, 2.72]}, "next_atom_beyond_those_A": 3.84, "Voronoi_volume_A3": 14.2}, "nearest_atom_to_that_site_now_A": 2.68, "W_to_that_A": 5.39, "over_the_lowest_form_eV": {"r²SCAN": 0.0}}, {"form": "B", "W": {"neighbours_A": {"Ir": [2.7, 2.7, 2.7, 2.7, 2.7, 2.7, 2.7, 2.71, 2.71, 2.71, 2.71, 2.71]}, "next_atom_beyond_those_A": 3.84, "Voronoi_volume_A3": 14.0, "from_the_nearest_Ir_site_A": 0.0, "Bader_charge_e": 1.37}, "emptiest_Ir_site_before_it_was_emptied": {"neighbours_A": {"Ir": [2.72, 2.72, 2.72, 2.72, 2.72, 2.72, 2.72, 2.72, 2.72, 2.72, 2.72, 2.72]}, "next_atom_beyond_those_A": 3.84, "Voronoi_volume_A3": 14.2}, "nearest_atom_to_that_site_now_A": 2.66, "W_to_that_A": 7.19, "over_the_lowest_form_eV": {"r²SCAN": 0.06}}, {"form": "C", "W": {"neighbours_A": {"Ir": [2.66, 2.66, 2.66, 2.66, 2.69, 2.7, 2.71, 2.73, 2.73, 2.73, 2.73]}, "next_atom_beyond_those_A": 3.78, "Voronoi_volume_A3": 14.9, "from_the_nearest_Ir_site_A": 0.05, "Bader_charge_e": 1.37}, "emptiest_Ir_site_before_it_was_emptied": {"neighbours_A": {"Ir": [2.72, 2.72, 2.72, 2.72, 2.72, 2.72, 2.72, 2.72, 2.72, 2.72, 2.72, 2.72]}, "next_atom_beyond_those_A": 3.84, "Voronoi_volume_A3": 14.2}, "nearest_atom_to_that_site_now_A": 2.67, "W_to_that_A": 2.67, "over_the_lowest_form_eV": {"r²SCAN": 0.25}}], "lowest_form_over_the_lowest_state_of_W_here_eV": {"r²SCAN": 1.58, "PBEsol": 1.82, "RPBE": 1.5}, "main_hops": [{"hop": 1, "between_forms": ["C", "C"], "atoms_that_move_A": [["W", 2.62]], "W_at_the_top": {"neighbours_A": {"Ir": [2.46, 2.47, 2.47, 2.47, 2.93, 2.93, 2.93, 2.93]}, "next_atom_beyond_those_A": 3.59, "Voronoi_volume_A3": 17.6, "Bader_charge_e": 1.36}, "top_over_its_two_ends_eV": {"r²SCAN": [3.04, 3.04]}, "top_over_the_lowest_form_eV": {"r²SCAN": 3.29}}], "lowest_route_in_any_direction": {"hops_in_a_repeat": 4, "repeat_A": 2.72, "highest_hop": 1, "migration_barrier_eV": {"r²SCAN": 3.29, "PBEsol": 3.34, "RPBE": 3.08}}}, {"defect": "W as an interstitial, or on a site beside an interstitial Ir atom", "not_calculated": "The learned potential put this defect's forms, and any routes that it found, over 1 eV above another's."}], "at_the_interface": [{"defect": "W on a site", "searched": {"PET-MAD": {"starts": 28, "forms": 12}, "r²SCAN": {"forms": 6}}, "forms": [{"form": "A", "W": {"height_A": -3.31, "neighbours_A": {"Ir": [2.68, 2.69, 2.69, 2.7, 2.72, 2.72, 2.72, 2.73, 2.74, 2.74, 2.75, 2.77]}, "next_atom_beyond_those_A": 3.79, "Voronoi_volume_A3": 14.2, "from_the_nearest_Ir_site_A": 0.04, "Bader_charge_e": 1.33}, "over_the_lowest_form_eV": {"r²SCAN": 0.0}}, {"form": "B", "W": {"height_A": -3.32, "neighbours_A": {"Ir": [2.68, 2.69, 2.7, 2.71, 2.71, 2.72, 2.73, 2.74, 2.74, 2.74, 2.75, 2.77]}, "next_atom_beyond_those_A": 3.83, "Voronoi_volume_A3": 14.3, "from_the_nearest_Ir_site_A": 0.03, "Bader_charge_e": 1.33}, "over_the_lowest_form_eV": {"r²SCAN": 0.04}}, {"form": "C", "W": {"height_A": -3.35, "neighbours_A": {"Ir": [2.66, 2.68, 2.68, 2.7, 2.71, 2.71, 2.72, 2.72, 2.73, 2.74, 2.74, 2.78]}, "next_atom_beyond_those_A": 3.82, "Voronoi_volume_A3": 14.1, "from_the_nearest_Ir_site_A": 0.04, "Bader_charge_e": 1.33}, "over_the_lowest_form_eV": {"r²SCAN": 0.06}}], "lowest_form_over_the_lowest_state_of_W_here_eV": {"r²SCAN": 0.0, "PBEsol": 0.0, "RPBE": 0.0}}, {"defect": "W in place of Ir, with one Ir vacancy", "searched": {"PET-MAD": {"starts": 292, "forms": 268, "paths": 298}, "r²SCAN": {"forms": 21, "paths": 4, "further_tops_looked_at": 3}}, "forms": [{"form": "A", "W": {"height_A": -3.32, "neighbours_A": {"Ir": [2.68, 2.68, 2.7, 2.71, 2.71, 2.72, 2.72, 2.73, 2.74, 2.74, 2.76, 2.77]}, "next_atom_beyond_those_A": 3.79, "Voronoi_volume_A3": 14.3, "from_the_nearest_Ir_site_A": 0.03, "Bader_charge_e": 1.36}, "emptiest_Ir_site_before_it_was_emptied": {"height_A": -3.42, "neighbours_A": {"Ir": [2.68, 2.68, 2.68, 2.69, 2.69, 2.69, 2.72, 2.72, 2.72, 2.74, 2.74, 2.74]}, "next_atom_beyond_those_A": 3.82, "Voronoi_volume_A3": 14.0}, "nearest_atom_to_that_site_now_A": 2.55, "W_to_that_A": 5.42, "over_the_lowest_form_eV": {"r²SCAN": 0.0}}, {"form": "B", "W": {"height_A": -3.33, "neighbours_A": {"Ir": [2.65, 2.66, 2.67, 2.69, 2.7, 2.73, 2.73, 2.74, 2.74, 2.75, 2.76]}, "next_atom_beyond_those_A": 3.75, "Voronoi_volume_A3": 15.2, "from_the_nearest_Ir_site_A": 0.03, "Bader_charge_e": 1.34}, "emptiest_Ir_site_before_it_was_emptied": {"height_A": -3.36, "neighbours_A": {"Ir": [2.69, 2.7, 2.7, 2.7, 2.7, 2.72, 2.72, 2.73, 2.74, 2.75, 2.79, 2.8]}, "next_atom_beyond_those_A": 3.83, "Voronoi_volume_A3": 14.3}, "nearest_atom_to_that_site_now_A": 2.64, "W_to_that_A": 2.68, "over_the_lowest_form_eV": {"r²SCAN": 0.64}}, {"form": "C", "W": {"height_A": -3.33, "neighbours_A": {"Ir": [2.67, 2.67, 2.68, 2.69, 2.7, 2.7, 2.71, 2.72, 2.73, 2.74, 2.79]}, "next_atom_beyond_those_A": 3.8, "Voronoi_volume_A3": 15.2, "from_the_nearest_Ir_site_A": 0.04, "Bader_charge_e": 1.33}, "emptiest_Ir_site_before_it_was_emptied": {"height_A": -3.36, "neighbours_A": {"Ir": [2.69, 2.7, 2.7, 2.7, 2.7, 2.72, 2.72, 2.73, 2.74, 2.75, 2.79, 2.8]}, "next_atom_beyond_those_A": 3.83, "Voronoi_volume_A3": 14.3}, "nearest_atom_to_that_site_now_A": 2.62, "W_to_that_A": 2.67, "over_the_lowest_form_eV": {"r²SCAN": 0.65}}], "lowest_form_over_the_lowest_state_of_W_here_eV": {"r²SCAN": 0.97, "PBEsol": 1.27, "RPBE": 0.94}, "main_hops": [{"hop": 1, "between_forms": ["one that isn't listed", "one that isn't listed"], "atoms_that_move_A": [["W", 2.64]], "W_at_the_top": {"height_A": -3.27, "neighbours_A": {"Ir": [2.48, 2.5, 2.51, 2.53, 2.67, 2.9, 3.01, 3.03]}, "next_atom_beyond_those_A": 3.41, "Voronoi_volume_A3": 17.7, "Bader_charge_e": 1.31}, "top_over_the_lowest_form_eV": {"r²SCAN": 3.36}}, {"hop": 2, "between_forms": ["B", "C"], "atoms_that_move_A": [["W", 2.65]], "W_at_the_top": {"height_A": -3.2, "neighbours_A": {"Ir": [2.48, 2.49, 2.5, 2.52, 2.77, 2.83, 3.06, 3.1]}, "next_atom_beyond_those_A": 3.44, "Voronoi_volume_A3": 17.8, "Bader_charge_e": 1.31}, "top_over_its_two_ends_eV": {"r²SCAN": [2.76, 2.75]}, "top_over_the_lowest_form_eV": {"r²SCAN": 3.4}}], "lowest_route_along_[-101]": {"hops_in_a_repeat": 18, "repeat_A": {"[-101]": 10.88, "[1-21]": 0.0}, "highest_hop": 2, "migration_barrier_eV": {"r²SCAN": 3.4, "PBEsol": 3.4, "RPBE": 3.18}}, "lowest_route_along_[1-21]": {"hops_in_a_repeat": 18, "repeat_A": {"[-101]": 5.44, "[1-21]": 9.42}, "highest_hop": 2, "migration_barrier_eV": {"r²SCAN": 3.4, "PBEsol": 3.4, "RPBE": 3.18}}}, {"defect": "W as an interstitial, or on a site beside an interstitial Ir atom", "not_calculated": "The learned potential put this defect's forms, and any routes that it found, over 1 eV above another's."}], "result": {"in the perfect crystal": {"carried_in_r²SCAN_by": "W in place of Ir, with one Ir vacancy", "activation_energy_eV": {"r²SCAN": 4.87, "PBEsol": 5.16, "RPBE": 4.58}}, "along [-101]": {"carried_in_r²SCAN_by": "W in place of Ir, with one Ir vacancy", "activation_energy_eV": {"r²SCAN": 4.37, "PBEsol": 4.67, "RPBE": 4.12}}, "along [1-21]": {"carried_in_r²SCAN_by": "W in place of Ir, with one Ir vacancy", "activation_energy_eV": {"r²SCAN": 4.37, "PBEsol": 4.67, "RPBE": 4.12}}, "segregation_energy_eV_negative_if_bound": {"r²SCAN": 0.25, "PBEsol": 0.18, "RPBE": 0.21}, "easiest_top_over_the_lowest_state_in_the_perfect_crystal_eV": {"r²SCAN": 4.62, "PBEsol": 4.85, "RPBE": 4.32}, "easiest_direction_less_the_perfect_crystal_eV": {"r²SCAN": -0.49, "PBEsol": -0.49, "RPBE": -0.46}, "agreement": "The methods agree on the sign. In r²SCAN, PBEsol and RPBE the activation energy is lower along the interface. They span 0.03 eV, or 6% of the largest.", "with_the_segregation_energy_counted": {"about": "That difference plus the segregation energy is the change in the activation energy of the flux of W, while it's dilute and in equilibrium with the perfect crystal. A strongly bound one soon fills its sites, and then gains less.", "easiest_direction_less_the_perfect_crystal_eV": {"r²SCAN": -0.24, "PBEsol": -0.31, "RPBE": -0.26}, "agreement": "The methods agree on the sign. In r²SCAN, PBEsol and RPBE that flux has a lower activation energy along the interface. They span 0.07 eV, or 23% of the largest."}, "log10_rates": {"about": "The common logarithm of (kT/h) exp(−E/kT), per second, with that activation energy as E. The prefactor is assumed, and entropies and correlation are left out, so it may be off by a few powers of ten.", "at_100_C": {"easiest direction": {"r²SCAN": -46.1, "PBEsol": -50.2, "RPBE": -42.8, "spread": 7.4}, "perfect crystal": {"r²SCAN": -52.9, "PBEsol": -56.8, "RPBE": -49.0, "spread": 7.8}}, "at_400_C": {"easiest direction": {"r²SCAN": -19.6, "PBEsol": -21.8, "RPBE": -17.7, "spread": 4.1}, "perfect crystal": {"r²SCAN": -23.3, "PBEsol": -25.5, "RPBE": -21.1, "spread": 4.4}}}}, "structures": {"of": "W in place of Ir, with one Ir vacancy, at the interface, relaxed in r²SCAN", "cell_A": [[10.8748, 0.0, 0.0], [-5.4374, 9.4178, 0.0], [5.4374, -3.1393, 22.7769]], "interface_at_z_A": 11.39, "symbols": "N N N N N N N N N N N N N Ti Ti Ti Ti Ti Ti Ti Ti Ti Ti Ti Ti Ti Ir Ir Ir Ir Ir Ir Ir Ir Ir Ir Ir Ir Ir Ir Ir Ir Ti Ti Ti Ti Ti Ti Ti Ti Ti Ti Ti Ti Ti N N N N N N N N N N N N N Ti Ti Ti Ti Ti Ti Ti Ti Ti Ti Ti Ti Ti N N N N N N N N N N N N N Ti Ti Ti Ti Ti Ti Ti Ti Ti Ti Ti Ti Ti Ir Ir Ir Ir Ir Ir Ir Ir Ir Ir Ir Ir Ir Ir Ir Ir Ir Ir Ir Ir Ir Ir Ir Ir Ir Ir Ir Ir Ir Ir Ir Ir Ir Ir Ir Ir Ir Ir Ir Ir Ir Ir Ir Ir Ir Ir Ir Ir Ir Ir Ir Ir Ir Ir Ir Ir Ir Ir Ir Ir Ir Ir Ir Ir Ir Ir Ir Ir Ir Ir Ir Ir Ir Ir Ir Ir Ir Ir W", "lowest_form_A": [[10.06, 3.41, 18.51], [12.15, 1.18, 18.54], [2.07, 4.09, 18.52], [14.24, -1.0, 18.51], [4.22, 1.89, 18.58], [4.96, 4.81, 18.58], [-0.0, 6.28, 18.48], [6.3, -0.26, 18.52], [7.12, 2.71, 18.58], [7.94, 5.58, 18.52], [8.32, -2.42, 18.51], [9.21, 0.51, 18.54], [11.26, -1.7, 18.54], [8.82, 2.23, 19.69], [10.87, -0.0, 19.68], [11.68, 2.86, 19.7], [12.95, -2.13, 19.7], [2.96, 0.66, 19.69], [3.66, 3.53, 19.69], [9.62, 5.13, 19.69], [5.07, -1.48, 19.69], [5.98, 1.4, 19.69], [6.66, 4.48, 19.69], [1.62, 5.77, 19.69], [8.0, -0.73, 19.7], [4.53, 6.53, 19.69], [-0.0, 6.28, 21.84], [4.01, -0.76, 21.88], [2.68, 1.65, 21.89], [1.41, 3.98, 21.88], [2.77, 6.32, 21.88], [6.72, -0.77, 21.88], [5.36, 1.6, 22.01], [4.14, 3.97, 22.01], [5.53, 6.27, 21.89], [9.54, -0.8, 21.83], [8.1, 1.49, 21.89], [6.81, 3.85, 22.01], [8.18, 6.21, 21.88], [12.23, -0.75, 21.83], [10.84, 1.55, 21.83], [9.53, 3.86, 21.88], [7.48, 7.2, 12.49], [9.61, 4.92, 12.42], [4.9, -1.38, 12.44], [0.89, 2.88, 12.5], [1.8, 5.85, 12.43], [7.92, -0.67, 12.49], [2.87, 0.74, 12.48], [3.82, 3.64, 12.5], [4.64, 6.55, 12.49], [10.86, -0.01, 12.51], [5.81, 1.48, 12.5], [6.69, 4.29, 12.5], [8.79, 2.12, 12.48], [-1.68, 6.72, 13.57], [0.45, 4.6, 13.57], [1.22, 7.5, 13.57], [2.54, 2.41, 13.68], [3.37, 5.32, 13.66], [9.6, -1.19, 13.65], [4.58, 0.25, 13.65], [5.43, 3.14, 13.71], [6.26, 6.0, 13.68], [12.53, -0.51, 13.64], [7.51, 0.99, 13.68], [8.36, 3.84, 13.66], [10.48, 1.69, 13.65], [7.95, 5.54, 14.83], [10.05, 3.38, 14.84], [-0.0, 6.27, 14.76], [12.14, 1.2, 14.87], [2.1, 4.11, 14.84], [2.92, 7.01, 14.84], [3.34, -0.98, 14.84], [4.18, 1.92, 14.86], [5.01, 4.83, 14.86], [11.28, -1.7, 14.87], [6.26, -0.24, 14.84], [7.11, 2.66, 14.86], [9.2, 0.5, 14.87], [9.63, 5.07, 16.06], [11.72, 2.9, 16.08], [1.66, 5.8, 16.06], [2.93, 0.71, 16.1], [3.76, 3.62, 16.11], [4.58, 6.52, 16.1], [5.01, -1.46, 16.06], [5.86, 1.45, 16.11], [6.69, 4.35, 16.11], [12.96, -2.19, 16.08], [7.94, -0.72, 16.08], [8.79, 2.18, 16.1], [10.87, -0.0, 16.09], [8.36, 3.87, 17.34], [10.47, 1.7, 17.31], [0.42, 4.59, 17.32], [12.55, -0.5, 17.32], [2.51, 2.4, 17.33], [3.33, 5.31, 17.34], [9.2, 6.75, 17.32], [4.61, 0.23, 17.34], [5.44, 3.14, 17.38], [6.26, 6.04, 17.33], [6.68, -1.93, 17.32], [7.54, 0.97, 17.33], [9.6, -1.2, 17.32], [-4.08, 8.65, 1.39], [-0.02, 1.56, 1.39], [-1.4, 3.92, 1.4], [-2.72, 6.32, 1.4], [-1.34, 8.67, 1.41], [2.7, 1.57, 1.38], [1.32, 3.9, 1.4], [-0.0, 6.28, 1.45], [1.4, 8.61, 1.4], [5.46, 1.57, 1.37], [4.06, 3.9, 1.37], [2.74, 6.24, 1.41], [4.09, 8.62, 1.4], [8.16, 1.56, 1.37], [6.78, 3.94, 1.36], [5.44, 6.29, 1.37], [-2.72, 7.86, 3.59], [1.35, 0.8, 3.59], [-0.03, 3.14, 3.59], [-1.37, 5.5, 3.62], [-0.0, 7.85, 3.62], [4.08, 0.8, 3.61], [2.71, 3.14, 3.6], [1.35, 5.48, 3.62], [2.72, 7.83, 3.62], [6.79, 0.78, 3.6], [5.44, 3.15, 3.57], [4.08, 5.48, 3.6], [5.44, 7.85, 3.59], [9.51, 0.78, 3.6], [8.14, 3.14, 3.6], [6.79, 5.5, 3.6], [-1.36, 7.06, 5.84], [2.72, 0.02, 5.83], [1.36, 2.34, 5.83], [-0.02, 4.72, 5.84], [1.34, 7.05, 5.86], [5.45, -0.01, 5.82], [4.06, 2.34, 5.85], [2.7, 4.7, 5.82], [4.07, 7.06, 5.82], [8.16, 0.0, 5.82], [6.79, 2.37, 5.82], [5.42, 4.7, 5.82], [6.79, 7.08, 5.81], [10.87, 0.0, 5.82], [9.52, 2.36, 5.81], [8.15, 4.73, 5.82], [2.73, 6.24, 8.0], [4.11, -0.76, 8.0], [1.35, 3.9, 8.01], [6.84, -0.76, 8.01], [5.45, 1.58, 8.04], [4.06, 3.89, 8.04], [5.42, 6.26, 8.04], [9.53, -0.8, 8.04], [8.15, 1.59, 8.04], [6.77, 3.94, 8.04], [8.11, 6.3, 8.0], [12.25, -0.75, 8.04], [10.86, 1.57, 8.04], [9.47, 3.93, 7.99], [1.24, 5.52, 10.07], [0.04, 7.75, 10.07], [4.15, 0.76, 10.3], [2.66, 3.12, 10.31], [4.03, 5.45, 10.32], [2.73, 7.78, 10.27], [6.85, 0.78, 10.33], [5.43, 3.14, 10.36], [6.78, 5.55, 10.32], [5.46, 7.87, 10.35], [9.52, 0.76, 10.34], [8.13, 3.2, 10.3], [-1.29, 5.59, 10.05], [-2.66, 7.9, 10.28], [1.33, 0.8, 10.33], [-0.08, 3.18, 10.28], [2.73, 1.56, 8.07]], "top_of_the_easiest_route_A": [[10.06, 3.41, 18.51], [12.15, 1.18, 18.54], [2.07, 4.09, 18.52], [14.24, -1.0, 18.51], [4.22, 1.89, 18.58], [4.96, 4.81, 18.58], [-0.0, 6.28, 18.48], [6.3, -0.26, 18.52], [7.12, 2.71, 18.58], [7.94, 5.58, 18.52], [8.32, -2.42, 18.51], [9.21, 0.51, 18.54], [11.26, -1.7, 18.54], [8.82, 2.23, 19.69], [10.87, -0.0, 19.68], [11.68, 2.86, 19.7], [12.95, -2.13, 19.7], [2.96, 0.66, 19.69], [3.66, 3.53, 19.69], [9.62, 5.13, 19.69], [5.07, -1.48, 19.69], [5.98, 1.4, 19.69], [6.66, 4.48, 19.69], [1.62, 5.77, 19.69], [8.0, -0.73, 19.7], [4.53, 6.53, 19.69], [-0.0, 6.28, 21.84], [4.01, -0.76, 21.88], [2.68, 1.65, 21.89], [1.41, 3.98, 21.88], [2.77, 6.32, 21.88], [6.72, -0.77, 21.88], [5.36, 1.6, 22.01], [4.14, 3.97, 22.01], [5.53, 6.27, 21.89], [9.54, -0.8, 21.83], [8.1, 1.49, 21.89], [6.81, 3.85, 22.01], [8.18, 6.21, 21.88], [12.23, -0.75, 21.83], [10.84, 1.55, 21.83], [9.53, 3.86, 21.88], [7.48, 7.19, 12.48], [9.66, 4.96, 12.49], [4.9, -1.43, 12.5], [0.88, 2.89, 12.49], [1.78, 5.87, 12.5], [7.93, -0.66, 12.49], [2.89, 0.73, 12.44], [3.76, 3.66, 12.56], [4.64, 6.56, 12.5], [10.88, 0.0, 12.5], [5.8, 1.48, 12.5], [6.69, 4.29, 12.52], [8.79, 2.14, 12.42], [-1.69, 6.71, 13.61], [0.47, 4.6, 13.62], [1.22, 7.52, 13.6], [2.53, 2.4, 13.68], [3.37, 5.33, 13.69], [9.59, -1.18, 13.64], [4.57, 0.24, 13.65], [5.43, 3.14, 13.71], [6.25, 6.01, 13.69], [12.54, -0.51, 13.64], [7.51, 1.01, 13.65], [8.37, 3.84, 13.65], [10.47, 1.7, 13.63], [7.94, 5.54, 14.84], [10.04, 3.37, 14.85], [-0.0, 6.28, 14.81], [12.14, 1.2, 14.86], [2.09, 4.11, 14.86], [2.92, 7.02, 14.85], [3.33, -0.98, 14.84], [4.18, 1.92, 14.86], [5.01, 4.82, 14.88], [11.27, -1.69, 14.88], [6.26, -0.23, 14.83], [7.11, 2.66, 14.85], [9.2, 0.51, 14.85], [9.62, 5.07, 16.07], [11.72, 2.89, 16.09], [1.67, 5.8, 16.08], [2.93, 0.71, 16.1], [3.76, 3.61, 16.12], [4.58, 6.52, 16.1], [5.01, -1.45, 16.07], [5.86, 1.45, 16.11], [6.69, 4.34, 16.11], [12.96, -2.18, 16.09], [7.94, -0.71, 16.08], [8.79, 2.19, 16.09], [10.87, 0.0, 16.09], [8.36, 3.88, 17.34], [10.47, 1.69, 17.31], [0.42, 4.59, 17.33], [12.54, -0.5, 17.32], [2.51, 2.39, 17.33], [3.33, 5.31, 17.34], [9.2, 6.75, 17.33], [4.61, 0.23, 17.34], [5.44, 3.14, 17.38], [6.26, 6.04, 17.33], [6.68, -1.93, 17.32], [7.54, 0.98, 17.33], [9.6, -1.2, 17.32], [-4.08, 8.66, 1.38], [-0.02, 1.56, 1.38], [-1.4, 3.92, 1.4], [-2.73, 6.33, 1.4], [-1.35, 8.67, 1.4], [2.7, 1.57, 1.37], [1.33, 3.89, 1.4], [-0.02, 6.28, 1.46], [1.4, 8.61, 1.4], [5.46, 1.57, 1.37], [4.07, 3.9, 1.36], [2.75, 6.23, 1.41], [4.1, 8.62, 1.38], [8.16, 1.55, 1.36], [6.78, 3.94, 1.37], [5.44, 6.29, 1.37], [-2.73, 7.87, 3.61], [1.35, 0.8, 3.59], [-0.02, 3.13, 3.59], [-1.38, 5.5, 3.61], [0.0, 7.86, 3.61], [4.08, 0.81, 3.6], [2.72, 3.14, 3.6], [1.36, 5.48, 3.6], [2.73, 7.83, 3.6], [6.8, 0.77, 3.57], [5.45, 3.13, 3.6], [4.09, 5.47, 3.6], [5.44, 7.84, 3.59], [9.51, 0.77, 3.58], [8.14, 3.14, 3.57], [6.78, 5.48, 3.61], [-1.37, 7.08, 5.8], [2.73, 0.02, 5.82], [1.37, 2.35, 5.81], [-0.02, 4.71, 5.8], [1.36, 7.06, 5.79], [5.44, 0.01, 5.81], [4.12, 2.34, 5.87], [2.71, 4.69, 5.81], [4.08, 7.03, 5.82], [8.17, -0.02, 5.78], [6.83, 2.32, 5.82], [5.46, 4.66, 5.9], [6.77, 7.05, 5.82], [10.88, -0.0, 5.82], [9.52, 2.37, 5.79], [8.13, 4.72, 5.82], [-0.04, 6.3, 7.96], [4.09, -0.74, 7.99], [2.73, 1.58, 8.05], [1.28, 3.91, 8.01], [2.68, 6.27, 8.01], [6.81, -0.76, 7.98], [3.98, 3.95, 8.06], [5.44, 6.24, 8.07], [9.54, -0.86, 8.04], [8.28, 1.49, 7.95], [8.11, 6.33, 8.0], [12.23, -0.76, 8.05], [10.9, 1.58, 8.04], [9.43, 3.96, 7.98], [1.24, 5.49, 10.18], [0.02, 7.9, 10.15], [4.13, 0.84, 10.23], [2.62, 3.13, 10.35], [3.97, 5.5, 10.32], [2.7, 7.82, 10.26], [6.79, 0.85, 10.19], [5.32, 3.24, 10.51], [6.76, 5.61, 10.36], [5.42, 7.9, 10.35], [9.48, 0.76, 10.35], [8.01, 3.26, 10.17], [-1.43, 5.59, 10.15], [-2.69, 7.98, 10.3], [1.28, 0.83, 10.35], [-0.18, 3.16, 10.3], [6.14, 2.74, 8.19]]}, "notes_on_the_results": {"doubts": ["For W in place of Ir, with one Ir vacancy, at the interface: the host can rebuild around it into a structure that is 0.73 eV lower in r²SCAN, at the relaxations' settings. That was set aside, so its forms here are only metastable, and a route through rebuilt ones might have a lower top."]}, "run_times": ["search for forms and paths on the learned potential PET-MAD, 15 runs (107 to 187 atoms): 2 to 2,574 s each on 8 vCPUs (AMD EPYC, AMD EPYC 9755, Intel Xeon).", "search for forms and paths on the learned potential PET-MAD, 3 runs (186 to 188 atoms): 34 to 14,316 s each on 16 vCPUs (AMD EPYC, AMD EPYC 9755).", "force constants on the learned potential PET-MAD, from which DFT's optimiser starts, 13 runs (186 to 187 atoms): 61 to 362 s each on 8 vCPUs (AMD EPYC, AMD EPYC 9755, Intel Xeon).", "r²SCAN relaxations of forms, paths and saddles in the DFT code, 14 runs (186 to 187 atoms): 22 to 211 s each on one H100.", "r²SCAN single point, with a search for lower electronic states, in the DFT code, 13 runs (107 to 187 atoms): 41 to 111 s each on one H100.", "PBEsol stresses of the perfect crystal, for its lattice, in the DFT code (1 atoms): 5 s on 16 vCPUs (AMD EPYC).", "PBEsol single point, with a search for lower electronic states, in the DFT code, 8 runs (107 to 187 atoms): 23 to 52 s each on one H100.", "RPBE stresses of the perfect crystal, for its lattice, in the DFT code (1 atoms): 5 s on 16 vCPUs (AMD EPYC).", "RPBE single point, with a search for lower electronic states, in the DFT code, 8 runs (107 to 187 atoms): 23 to 60 s each on one H100.", "r²SCAN single point, with a search for lower electronic states, in the DFT code, 2 runs (108 to 187 atoms): 49 to 126 s each on one H200.", "PBEsol single point, with a search for lower electronic states, in the DFT code, 2 runs (108 to 187 atoms): 20 to 70 s each on one H200.", "RPBE single point, with a search for lower electronic states, in the DFT code, 2 runs (108 to 187 atoms): 27 to 78 s each on one H200.", "r²SCAN relaxations of forms, paths and saddles in the DFT code, 6 runs (107 to 108 atoms): 486 to 1,107 s each on 8 vCPUs (AMD EPYC 9755)."]}